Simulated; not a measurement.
{"material": "Pm-3m SrZrO₃(100) on P4mm BaTiO₃(100)", "family": "junctions of semiconductors and insulators", "design": {"substrate": "BaTiO3", "film": "SrZrO3 Pm-3m", "fit": 1}, "method": "One abrupt interface between two stoichiometric slabs in vacuum, at 0 K, with the film strained to the substrate. Indices are on the axes of each space group's standard setting. Each crystal was relaxed beforehand in r²SCAN+rVV10 in VASP. The learned potential PET-MAD ranked its faces and endings, and with D3 chose the arrangement, and but for magnetic metals and some other magnets set the film's thinning and inner displacements and each slab's far face, which DFT holds as they are. r²SCAN+rVV10 in our DFT code (PAW, 480 eV, dipole correction) relaxed up to 6 Å on each side of the interface, and the same atoms of each slab alone, for up to three pairs of endings. The values are those of the pair with the highest work of separation less the cost of its two cuts, which is the potential's less what the bare slabs gain in DFT. Band edges are those of the unstrained bulk crystals in HSE06, plus any spin–orbit shift from r²SCAN in VASP, lined up by the atoms' potentials in each slab's middle, and followed to the interface along any field there.", "check_against_measurements": {"summary": "The valence offsets were compared with published measurements on 103 pairs, whatever face was measured, and the conduction offsets on 40, many of them derived from measured gaps. They were 0.91 and 0.93 eV off (root mean square). Half of the valence offsets were within 0.38 eV, but 19 missed by over 1 eV, and the worst by 3.9 eV. Sorted afterwards, those with a face that is said to be made neutral by a partly filled plane, or with a warning of a field, did no better than predicting no change, and those with a gap of over 6 eV were about 1.2 eV off. The work and the dipole are unchecked. About a fifth of the library was added after this comparison: most of its magnets, ordered alloys and semimetals, every crystal of over 24 atoms, and those with Pr, Nd or a noble gas.", "properties": {"valence offset": {"bar": "missed, with a mean error in a change of 0.92 eV, against a bar of 0.35 and 1.76 for predicting no change", "least_change_taken_as_resolved": "0.95 eV"}, "conduction offset": {"bar": "missed, with a mean error in a change of 0.70 eV, against a bar of 0.35 and 1.42 for predicting no change", "least_change_taken_as_resolved": "0.95 eV"}}}, "warnings": ["Nothing tests how far the two crystals would react in time, or whether this interface could be grown. Other faces, endings or oxygen contents can give very different values."], "substrate": {"formula": "BaTiO3", "space_group": "P4mm", "lattice_lengths_A": [3.976, 3.976, 4.038], "face": "(100)", "cells_in_the_ending": 1, "outer_planes_before_relaxing": "TiO₂, BaO at 2.0 Å", "on_the_relaxed_bare_face": "each element's outermost atom lies at a depth of 0.0 Å for O, 0.1 Å for Ti and 1.9 Å for Ba", "hse06_gap_eV": 3.28, "r2scan_rvv10_gap_without_spin_orbit_coupling_eV": 2.21, "spin_orbit_coupling_included": true, "bare_ionisation_energy_eV": 7.44, "bare_electron_affinity_eV": 4.16}, "film": {"formula": "SrZrO3", "space_group": "Pm-3m", "lattice_lengths_A": [4.14, 4.14, 4.14], "face": "(100)", "cells_in_the_ending": 1, "outer_planes_before_relaxing": "SrO, ZrO₂ at 2.1 Å", "on_the_relaxed_bare_face": "each element's outermost atom lies at a depth of 0.0 Å for O, 0.2 Å for Sr and 2.1 Å for Zr", "note": "The lattice lengths are the unstrained crystal's, and the bare levels the strained film's.", "hse06_gap_eV": 4.85, "r2scan_rvv10_gap_without_spin_orbit_coupling_eV": 3.9, "spin_orbit_coupling_included": true, "bare_ionisation_energy_eV": 5.14, "bare_electron_affinity_eV": 0.29}, "fit": "1 cell of SrZrO₃(100) on 1 of BaTiO₃(100), with [001] along [010], in 16.1 Å² and 50 atoms; the film is strained by −2.5% and −4.0% in the plane and +1.8% along its normal", "values": {"valence_offset_eV": -0.16, "conduction_offset_eV": 1.4, "work_of_separation_J_per_m2": 3.17, "shortest_distance_across_A": 1.91, "interface_dipole_eV": -2.47, "alignment": "straddling (type I), with the lower conduction edge in BaTiO₃ and the higher valence edge in BaTiO₃"}, "standard_errors": {}, "definitions": {"valence_offset_eV": "The film's valence edge less the substrate's.", "conduction_offset_eV": "The film's conduction edge less the substrate's.", "work_of_separation_J_per_m2": "The energy to part the interface into two relaxed slabs, with the film still strained.", "shortest_distance_across_A": "The shortest distance between an atom of the substrate and one of the film.", "interface_dipole_eV": "How far joining raises the film's levels against the substrate's, from where a common vacuum level puts them."}, "search": ["the learned potential PET-MAD, with D3's dispersion, relaxed 32 placings of 4 pairs of endings, and has a work of separation of 3.22 J/m² for this one", "BaTiO₃ ends, before relaxing and in one cell of its face, in TiO₂, BaO at 2.0 Å", "SrZrO₃ ends, before relaxing and in one cell of its face, in SrO, ZrO₂ at 2.1 Å"], "other_endings": ["in the same DFT with SrZrO₃ ending in ZrO₂, SrO at 2.1 Å, which ranks 0.75 J/m² behind: valence offset +0.15 eV, conduction offset +1.71 eV, dipole −0.83 eV and work of separation 2.42 J/m², with a bare ionisation energy of 6.47 eV for SrZrO₃ and O–Ti nearest across (its joined cell's furthest atom, of O, moved 0.44 Å)", "in the same DFT with BaTiO₃ ending in BaO, TiO₂ at 2.0 Å and SrZrO₃ ending in ZrO₂, SrO at 2.1 Å, which ranks 0.96 J/m² behind: valence offset +0.17 eV, conduction offset +1.74 eV, dipole +2.81 eV and work of separation 2.20 J/m², with a bare ionisation energy of 3.83 eV for BaTiO₃, a bare ionisation energy of 6.47 eV for SrZrO₃ and Zr–O nearest across (its joined cell's furthest atom, of O, moved 0.21 Å)"], "bonding": "shortest distance across 1.91 Å (O–Ti, the film's atom first); contacts within 1.17 times their covalent radii and 0.7 Å of both atoms' shortest: O–Ti 6.2 per nm² at 1.91 Å, Sr–O 24.9 per nm² at 2.68–2.82 Å", "structure": {"cell_A": [[3.976, 0.0, 0.0], [0.0, 4.038, 0.0], [0.0, 0.0, 53.76]], "symbols": "Ba O Ti O O Ba O Ti O O Ba O Ti O O Ba O Ti O O Ba O Ti O O Zr O O Sr O Zr O O Sr O Zr O O Sr O Zr O O Sr O Zr O O Sr O", "substrate_atoms": 25, "positions_from_the_learned_potential_A": [[0.01, 0.02, 7.43], [1.98, 1.97, 7.38], [2.0, 2.07, 9.27], [1.99, 3.97, 9.28], [3.97, 1.98, 9.29], [0.0, 0.01, 11.33], [1.99, 1.97, 11.32], [1.99, 2.09, 13.29], [1.99, 3.95, 13.29], [0.0, 1.97, 13.29], [0.0, 0.01, 15.28], [1.99, 1.97, 15.28], [1.99, 2.09, 17.27], [1.99, 3.95, 17.27], [0.0, 1.97, 17.27], [0.0, 0.01, 19.26], [1.99, 1.97, 19.26], [1.93, 2.09, 21.23], [2.0, 3.94, 21.25], [0.04, 1.97, 21.25], [3.96, 0.02, 23.23], [2.01, 1.97, 23.23], [1.93, 2.1, 25.22], [2.01, 3.95, 25.26], [0.04, 1.97, 25.25], [2.01, 1.98, 45.99], [2.01, 4.0, 45.68], [0.02, 1.98, 46.38], [0.02, 4.0, 43.99], [2.01, 1.98, 43.96], [2.01, 1.99, 41.84], [2.02, 4.0, 41.65], [0.03, 1.99, 42.06], [0.02, 4.0, 39.74], [2.01, 1.98, 39.74], [2.01, 1.98, 37.63], [2.01, 4.0, 37.63], [0.02, 1.98, 37.63], [0.02, 4.0, 35.53], [2.01, 1.98, 35.53], [2.01, 1.98, 33.42], [2.01, 4.0, 33.42], [0.02, 1.98, 33.42], [0.02, 0.02, 31.32], [2.01, 1.95, 31.33], [2.01, 1.98, 29.23], [2.02, 3.95, 29.27], [0.02, 1.78, 29.24], [3.96, 0.06, 27.11], [2.03, 1.92, 27.13]], "relaxed_positions_A": [[0.01, 0.02, 7.43], [1.98, 1.97, 7.38], [2.0, 2.07, 9.27], [1.99, 3.97, 9.28], [3.97, 1.98, 9.29], [0.0, 0.01, 11.33], [1.99, 1.97, 11.32], [1.99, 2.09, 13.29], [1.99, 3.95, 13.29], [0.0, 1.97, 13.29], [0.0, 0.01, 15.28], [1.99, 1.97, 15.28], [1.99, 2.09, 17.27], [1.99, 3.95, 17.27], [0.0, 1.97, 17.27], [0.0, 0.01, 19.26], [1.99, 1.97, 19.26], [1.93, 2.09, 21.25], [2.0, 3.95, 21.25], [0.04, 1.98, 21.25], [3.96, 0.02, 23.23], [2.01, 1.97, 23.23], [1.93, 2.1, 25.23], [2.0, 3.95, 25.26], [0.03, 1.97, 25.25], [2.0, 1.99, 46.0], [2.01, 4.01, 45.69], [0.02, 1.98, 46.39], [0.01, 4.01, 44.0], [2.01, 1.98, 43.97], [2.01, 1.99, 41.85], [2.02, 4.01, 41.66], [0.02, 1.99, 42.07], [0.02, 4.01, 39.75], [2.0, 1.99, 39.75], [2.0, 1.99, 37.65], [2.0, 4.01, 37.65], [0.02, 1.99, 37.65], [0.02, 4.01, 35.54], [2.0, 1.99, 35.54], [2.0, 1.99, 33.43], [2.0, 4.01, 33.43], [0.02, 1.99, 33.43], [0.01, 0.01, 31.33], [2.0, 1.96, 31.33], [2.0, 1.98, 29.24], [2.02, 3.96, 29.27], [0.02, 1.79, 29.22], [3.95, 0.05, 27.11], [2.02, 1.93, 27.13]], "largest_force_eV_per_A": 0.033}, "notes_on_the_results": {"warnings": ["In the slab of SrZrO₃, the elements' potentials have shifted from the bulk's by amounts that differ by 0.53 eV, and their mean places its edges."]}, "run_times": ["structure search with the learned potential PET-MAD and D3 (50 atoms): 148 s on 16 vCPUs (AMD EPYC).", "r²SCAN+rVV10 potentials and edges of a bulk crystal in our DFT code, 2 runs (5 atoms): 4 to 7 s each on 16 vCPUs (AMD EPYC, Intel Xeon).", "HSE06 band edges of a bulk crystal in our DFT code, 2 runs (5 atoms): 7 to 14 s each on 16 vCPUs (AMD EPYC, Intel Xeon).", "r²SCAN+rVV10 relaxation of a slab in our DFT code, 7 runs (25 to 50 atoms): 21 to 95 s each on 16 vCPUs (AMD EPYC).", "r²SCAN+rVV10 single point of a slab in our DFT code, 7 runs (25 to 50 atoms): 13 to 51 s each on 16 vCPUs (AMD EPYC, Intel Xeon)."]}